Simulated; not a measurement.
{"formula": "Ba5WN5", "space_group": "C2/m", "property": "orbital make-up of the electronic states", "method": {"name": "r²SCAN+rVV10, with Löwdin's projections of the states", "program": "our DFT code", "known_error": "In our tests on 61 crystals, our DFT code and VASP agreed within 0.05 eV on a centre and 1 point on a share nine times in ten, but another choice of orbitals often changes a share by 10 to 60% of itself, and typically moves a centre by 0.1 eV, or by 0.3 for an early metal's d and 0.7 for a metal's p."}, "notes": ["Our DFT code projects the states on free atoms' orbitals, made orthogonal by Löwdin's method, and our own script averages over energy, so counts and shares are approximate.", "A shell's centre is the mean energy of the middle 80% of its filled states, over all its element's atoms, and its marks are the means around their 10% and 90% points. Its count includes its share of the bonds, so a formally empty shell has one too.", "What a shell has below the lowest energy that is counted, as in the 2s bands of N, O and F, is left out, so its count can be short.", "Energies are from the valence-band top, and states are counted down to −12 eV, or −17 for Ba 5p. A shell may have gaps between its marks, so its centre is a mean and needn't be a level. Weight in a distant band can pull a mark far out, and the centre too.", "The shares of the highest filled and the lowest empty state are means over any states that are degenerate with them. Those within 0.3 eV can differ, since a flatter band nearby can outweigh that state.", "The empty d shell of Ba is projected on for the shares, and not for the counts.", "The d shell of Ba is wide enough to take in part of the neighbours' states, so its weight in the filled states can be too high.", "These states are calculated without spin–orbit coupling, which would split Ba 5p and W 5d."], "caution": "Some of these results are doubtful; see the notes after them.", "structure": {"cell": {"a": 10.713, "b": 12.099, "c": 9.423, "beta": 111.06}, "sites": [["Ba", "4i", 0.0804, 0, 0.2054], ["Ba", "4i", 0.3322, 0, 0.0063], ["Ba", "4i", 0.3906, 0, 0.6176], ["Ba", "8j", 0.1689, 0.2685, 0.7493], ["W", "4g", 0, 0.2427, 0], ["N", "4i", 0.3458, 0, 0.3092], ["N", "8j", 0.0636, 0.3312, 0.174], ["N", "8j", 0.1361, 0.15, 0.99]], "relaxed_in": "r²SCAN+rVV10", "starting_structure": "a guess, made by putting other elements into another crystal's structure, and relaxing or resizing it with learned potentials"}, "values": {"filled_shells": {"Ba 5p": {"electrons_per_atom": 6.0, "centre_eV": -13.33, "lower_mark_eV": -14.6, "upper_mark_eV": -12.4}, "W 5d": {"electrons_per_atom": 3.6, "centre_eV": -4.36, "lower_mark_eV": -4.6, "upper_mark_eV": -4.0}, "N 2p": {"electrons_per_atom": 4.4, "centre_eV": -2.64, "lower_mark_eV": -4.4, "upper_mark_eV": -1.2}}, "shares_within_0.3_eV_of_the_valence_band_top_percent": {"Ba 5d": 36, "N 2p": 13, "W 5d": 1, "the rest": 49}, "shares_within_0.3_eV_of_the_conduction_band_bottom_percent": {"Ba 5d": 52, "N 2p": 6, "W 5d": 4, "the rest": 38}, "shares_of_the_highest_filled_state_percent": {"Ba 5d": 34, "N 2p": 17, "W 5d": 1, "the rest": 48}, "shares_of_the_lowest_empty_state_percent": {"Ba 5d": 48, "W 5d": 6, "N 2p": 3, "the rest": 44}}, "ground_state": {"method": "r²SCAN+rVV10", "program": "our DFT code", "energy_above_hull_meV_per_atom": 3, "magnetic_order": "none"}, "notes_on_the_results": {"notes": ["The highest energy at which Ba 5p holds most of the states is −12.41 eV, and the next band begins 1.20 eV above that.", "The rest of the states lies in shells that aren't named, such as most elements' outer s, or in no orbital, as between the atoms. At the valence-band top and lowest empty state it is so large that the named shells are a poor description. Most metals' empty p shells aren't projected on, so their neighbours' counts and shares take in part of that weight.", "The remaining notes are on the crystal's structure and ground state.", "In r²SCAN+rVV10, a gap as narrow as this crystal's is often half the real one, or less."]}, "run_times": {"this_property": ["Our DFT code, r²SCAN+rVV10 single point with density of states, 2 runs (22 atoms, 4×4×4 k-mesh, 448-point k-mesh for the density of states): 85 to 94 s each on 16 vCPUs (AMD EPYC).", "Of these, the runs added for the analysis of the shells (methods run: r²SCAN+rVV10) used 25 vCPU-minutes.", "Of these, the runs added for the analysis of the band edges (methods run: r²SCAN+rVV10) used 23 vCPU-minutes.", "A calculation may also rest on runs that weren't added for it."]}}